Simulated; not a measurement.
{"formula": "Zn2PAt", "space_group": "I-42d", "property": "band gap", "method": {"name": "HSE06, without phonons or spin–orbit coupling, but for the values that name the coupling", "program": "dft", "known_error": "We have no test against measurement on compounds of Po or At, and in our tests on 56 of Tl, Pb or Bi, HSE06 without spin–orbit coupling missed the measured gap by 0.5 eV on average, and was usually too wide."}, "notes": ["The change that spin–orbit coupling makes to the gap is from HSE06 made self-consistent with it.", "In our tests on 16 gaps under 4 eV, HSE06 with the coupling was 0.2 eV narrower than measured on average, and it can be 1 eV narrower in an ionic crystal.", "The remaining notes are on the crystal's structure and ground state.", "Nearly all the compounds of At from which the hull is built are copies of like elements' compounds, so a missing competing phase is likelier than usual.", "Spin–orbit coupling, left out unless a result names it, is strong in At. In our r²SCAN tests it raised four astatides' formation energies by 0.2 eV per At atom, lowered KAtF₄'s by as much, and narrowed the astatides' gaps by up to 0.9 eV."], "structure": {"cell": {"a": 6.008, "c": 11.649}, "sites": [["Zn", "8d", 0.1526, 0.25, 0.125], ["P", "4a", 0, 0, 0], ["At", "4b", 0, 0, 0.5]], "relaxed_in": "r²SCAN+rVV10", "starting_structure": "a guess, made by putting other elements into another crystal's structure, with its cell estimated from like compounds, by learned potentials and a fit to DFT's volumes"}, "values": {"band_gap_eV": 2.18, "gap_type": "direct", "valence_top_at": "Γ", "conduction_bottom_at": "Γ", "least_direct_gap_eV": 2.18, "band_gap_with_spin_orbit_eV": 1.7, "least_direct_gap_with_spin_orbit_eV": 1.7}, "ground_state": {"method": "r²SCAN+rVV10", "program": "dft", "energy_above_hull_meV_per_atom": 0, "band_gap_eV": 1.76, "band_gap_with_spin_orbit_eV": 1.34, "magnetic_order": "none"}, "run_times": {"this_property": ["HSE06 single point with band energies (8 atoms, 75 k-points, bands at 4 k-points): 24 s on 16 vCPUs (AMD EPYC).", "HSE06 single point (8 atoms, 16 k-points): 8 s on 16 vCPUs (AMD EPYC).", "HSE06+SOC single point (8 atoms, 16 k-points): 55 s on 16 vCPUs (AMD EPYC).", "Together these used 23 vCPU-minutes."]}}